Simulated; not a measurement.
{"material": "Ia-3 Sc₂O₃(110) on Pm-3m Ca₃SnO(110)", "family": "junctions of semiconductors and insulators", "design": {"substrate": "Ca3SnO", "film": "Sc2O3", "fit": 1}, "method": "One abrupt interface between two stoichiometric slabs in vacuum, at 0 K, with the film strained to the substrate. Indices are on the axes of each space group's standard setting. Each crystal was relaxed beforehand in r²SCAN+rVV10 in VASP. The learned potential PET-MAD ranked its faces and endings, and with D3 chose the arrangement, and but for magnetic metals and some other magnets set the film's thinning and inner displacements and each slab's far face, which DFT holds as they are. r²SCAN+rVV10 in our DFT code (PAW, 480 eV, dipole correction) relaxed up to 6 Å on each side of the interface, and the same atoms of each slab alone, for up to three pairs of endings. The values are those of the pair with the highest work of separation less the cost of its two cuts, which is the potential's less what the bare slabs gain in DFT. Band edges are those of the unstrained bulk crystals in HSE06, plus any spin–orbit shift from r²SCAN in VASP, lined up by the atoms' potentials in each slab's middle, and followed to the interface along any field there.", "check_against_measurements": {"summary": "The valence offsets were compared with published measurements on 103 pairs, whatever face was measured, and the conduction offsets on 40, many of them derived from measured gaps. They were 0.91 and 0.93 eV off (root mean square). Half of the valence offsets were within 0.38 eV, but 19 missed by over 1 eV, and the worst by 3.9 eV. Sorted afterwards, those with a face that is said to be made neutral by a partly filled plane, or with a warning of a field, did no better than predicting no change, and those with a gap of over 6 eV were about 1.2 eV off. The work and the dipole are unchecked. About a fifth of the library was added after this comparison: most of its magnets, ordered alloys and semimetals, every crystal of over 24 atoms, and those with Pr, Nd or a noble gas.", "properties": {"valence offset": {"bar": "missed, with a mean error in a change of 0.92 eV, against a bar of 0.35 and 1.76 for predicting no change", "least_change_taken_as_resolved": "0.95 eV"}, "conduction offset": {"bar": "missed, with a mean error in a change of 0.70 eV, against a bar of 0.35 and 1.42 for predicting no change", "least_change_taken_as_resolved": "0.95 eV"}}}, "warnings": ["Only those faces of Sc₂O₃ that have small cells were tried, so it may have one of lower energy.", "Nothing tests how far the two crystals would react in time, or whether this interface could be grown. Other faces, endings or oxygen contents can give very different values."], "caution": "Some of these results are doubtful; see the notes after them.", "substrate": {"formula": "Ca3SnO", "space_group": "Pm-3m", "lattice_lengths_A": [4.809, 4.809, 4.809], "face": "(110)", "cells_in_the_ending": 1, "outer_planes_before_relaxing": "Ca, CaSnO at 1.7 Å (the cut goes through a plane of Ca₂, and leaves it partly filled, with Ca)", "on_the_relaxed_bare_face": "each element's outermost atom lies at a depth of 0.0 Å for Ca, 1.4 Å for O and 1.4 Å for Sn", "hse06_gap_eV": 0.24, "r2scan_rvv10_gap_without_spin_orbit_coupling_eV": 0.12, "spin_orbit_coupling_included": true, "bare_ionisation_energy_eV": 1.87, "bare_electron_affinity_eV": 1.63}, "film": {"formula": "Sc2O3", "space_group": "Ia-3", "lattice_lengths_A": [9.841, 9.841, 9.841], "face": "(110)", "cells_in_the_ending": 1, "outer_planes_before_relaxing": "Sc₃O₃, ScO₃ at 0.4 Å, ScO₃ at 1.8 Å, Sc₃O₂ at 2.1 Å", "on_the_relaxed_bare_face": "each element's outermost atom lies at a depth of 0.0 Å for O and 0.1 Å for Sc", "note": "The lattice lengths are the unstrained crystal's, and the bare levels the strained film's.", "hse06_gap_eV": 5.69, "r2scan_rvv10_gap_without_spin_orbit_coupling_eV": 4.42, "spin_orbit_coupling_included": false, "bare_ionisation_energy_eV": 6.47, "bare_electron_affinity_eV": 0.78}, "fit": "1 cell of Sc₂O₃(110) on 2 of Ca₃SnO(110), with [1-1-1] along [1-11], in 65.4 Å² and 190 atoms; the film is strained by −2.3% and −2.3% in the plane and +2.1% along its normal", "values": {"valence_offset_eV": -4.82, "conduction_offset_eV": 0.63, "work_of_separation_J_per_m2": 1.21, "shortest_distance_across_A": 2.19, "interface_dipole_eV": -0.22, "alignment": "straddling (type I), with the lower conduction edge in Ca₃SnO and the higher valence edge in Ca₃SnO"}, "standard_errors": {"work_of_separation_J_per_m2": 0.03, "valence_offset_eV": 0.14, "conduction_offset_eV": 0.14, "interface_dipole_eV": 0.05, "shortest_distance_across_A": 0.02}, "definitions": {"valence_offset_eV": "The film's valence edge less the substrate's.", "conduction_offset_eV": "The film's conduction edge less the substrate's.", "work_of_separation_J_per_m2": "The energy to part the interface into two relaxed slabs, with the film still strained.", "shortest_distance_across_A": "The shortest distance between an atom of the substrate and one of the film.", "interface_dipole_eV": "How far joining raises the film's levels against the substrate's, from where a common vacuum level puts them.", "standard_errors": "Rough allowances for tied endings, a field in a slab, charge in r²SCAN's bands or a semimetal's gap on the k-mesh. They aren't statistical, and leave out the method's own error."}, "search": ["the learned potential PET-MAD, with D3's dispersion, relaxed 32 placings of 2 pairs of endings, and has a work of separation of 1.39 J/m² for this one", "Ca₃SnO ends, before relaxing and in one cell of its face, in Ca, CaSnO at 1.7 Å (the cut goes through a plane of Ca₂, and leaves it partly filled, with Ca)", "Sc₂O₃ ends, before relaxing and in one cell of its face, in Sc₃O₃, ScO₃ at 0.4 Å, ScO₃ at 1.8 Å, Sc₃O₂ at 2.1 Å"], "other_endings": ["in the same DFT with Sc₂O₃ ending in ScO₃, Sc₃O₂ at 0.4 Å, O at 0.6 Å, Sc₃O₃ at 2.0 Å, which ranks 0.06 J/m² behind: valence offset −5.10 eV, conduction offset +0.34 eV, dipole −0.32 eV and work of separation 1.15 J/m², with a bare ionisation energy of 6.65 eV for Sc₂O₃ and O–Ca nearest across (its joined cell's furthest atom, of O, moved 0.92 Å; less sure, for charge in r²SCAN's own bands)", "another pair of endings ties with the first, in this ranking or in the potential's alone, so its values could have come first"], "bonding": "shortest distance across 2.19 Å (O–Ca, the film's atom first); contacts within 1.17 times their covalent radii and 0.7 Å of both atoms' shortest: O–Ca 6.1 per nm² at 2.19–2.40 Å, Sc–Sn 3.1 per nm² at 3.27–3.28 Å, Sc–Ca 1.5 per nm² at 3.48 Å", "structure": {"cell_A": [[4.809, 6.801, 0.0], [-4.809, 6.801, 0.0], [0.0, 0.0, 60.48]], "symbols": "Ca Ca Sn O Ca Ca Ca Sn O Ca Ca Ca Sn O Ca Ca Ca Sn O Ca Ca Ca Sn O Ca Ca Ca Sn O Ca Ca Ca Sn O Ca Ca Ca Sn O Ca Ca Ca Sn O Ca Ca Ca Sn O Ca Ca Ca Sn O Ca Ca Ca Sn O Ca Ca Ca Sn O Ca Ca Ca Sn O Ca O Sc O O Sc Sc O Sc O O Sc O O O Sc Sc O O O Sc O Sc O O Sc Sc O Sc O O Sc O O O Sc Sc O O O Sc O Sc O O Sc Sc O Sc O O Sc O O O Sc Sc O O O Sc O Sc O O Sc Sc O Sc O O Sc O O O Sc Sc O O O Sc O Sc O O Sc Sc O Sc O O Sc O O O Sc Sc O O O Sc O Sc O O Sc Sc O Sc O O Sc O O O Sc Sc O O O Sc", "substrate_atoms": 70, "positions_from_the_learned_potential_A": [[2.4, 5.44, 7.88], [-0.0, 3.31, 9.19], [-0.0, 13.53, 9.28], [2.4, 3.6, 9.23], [-2.41, 8.42, 10.72], [2.4, 5.02, 11.06], [-0.0, 0.03, 12.62], [-0.0, 3.36, 12.64], [-2.41, 6.8, 12.65], [2.4, 5.1, 14.31], [-2.4, 8.5, 14.31], [0.0, 3.4, 16.01], [0.0, 0.0, 16.01], [-2.4, 10.2, 16.01], [-2.4, 8.5, 17.71], [2.4, 5.1, 17.71], [0.0, 0.0, 19.41], [-0.0, 3.4, 19.41], [-2.4, 6.8, 19.41], [2.4, 5.1, 21.11], [-2.4, 8.5, 21.11], [-0.0, 3.4, 22.81], [0.0, 0.0, 22.81], [2.4, 3.4, 22.81], [-2.4, 8.5, 24.51], [2.4, 5.1, 24.51], [0.0, 0.08, 26.22], [-0.01, 3.4, 26.15], [-2.4, 6.8, 26.17], [2.51, 5.0, 27.75], [-2.34, 8.45, 28.09], [-0.02, 3.3, 29.49], [-0.01, 0.02, 29.5], [2.43, 3.51, 29.44], [2.5, 5.31, 30.86], [-2.41, 5.44, 7.88], [-0.0, 10.11, 9.19], [-0.0, 6.73, 9.28], [-2.41, 3.6, 9.23], [2.4, 8.42, 10.72], [-2.41, 5.02, 11.06], [-0.0, 6.83, 12.62], [-0.0, 10.16, 12.64], [2.4, 6.8, 12.65], [-2.4, 5.1, 14.31], [2.4, 8.5, 14.31], [-0.0, 10.2, 16.01], [0.0, 6.8, 16.01], [2.4, 10.2, 16.01], [2.4, 8.5, 17.71], [-2.4, 5.1, 17.71], [0.0, 6.8, 19.41], [0.0, 10.2, 19.41], [2.4, 6.8, 19.41], [-2.4, 5.1, 21.11], [2.4, 8.5, 21.11], [0.0, 10.2, 22.81], [0.0, 6.8, 22.81], [2.4, 10.2, 22.81], [2.4, 8.5, 24.51], [-2.4, 5.1, 24.51], [-0.0, 6.78, 26.25], [0.01, 10.15, 26.16], [2.4, 6.8, 26.16], [-2.52, 5.03, 27.85], [2.35, 8.45, 28.1], [0.03, 9.94, 29.95], [0.01, 6.7, 29.62], [-2.43, 3.56, 29.55], [-2.44, 5.53, 31.11], [-3.55, 7.84, 52.6], [2.46, 5.73, 52.37], [1.1, 4.25, 52.52], [-2.98, 4.49, 52.42], [2.41, 9.44, 52.16], [-2.37, 9.41, 52.19], [3.23, 7.61, 52.41], [-2.37, 6.34, 52.0], [-0.97, 7.89, 52.03], [-1.07, 11.1, 52.03], [0.01, 1.13, 50.99], [1.1, 9.22, 50.71], [1.58, 6.13, 50.65], [-1.1, 2.91, 50.69], [0.4, 4.34, 50.58], [0.39, 11.16, 50.64], [-1.09, 5.72, 50.4], [1.54, 2.55, 50.39], [-3.71, 6.28, 50.43], [0.0, 7.51, 50.31], [-1.08, 11.21, 49.14], [2.48, 9.2, 49.01], [3.87, 7.59, 49.06], [-1.43, 7.9, 48.85], [2.47, 6.04, 48.77], [-2.35, 6.03, 48.78], [1.54, 10.99, 48.73], [-2.37, 9.68, 48.53], [1.06, 4.49, 48.54], [1.21, 7.69, 48.46], [0.06, 11.37, 47.29], [-0.99, 5.8, 47.19], [-1.46, 2.73, 47.18], [-3.6, 6.35, 47.14], [-0.3, 0.94, 47.03], [-0.26, 7.74, 47.03], [1.21, 2.33, 46.92], [3.35, 5.96, 46.89], [-0.99, 9.67, 46.87], [0.06, 4.11, 46.77], [1.21, 7.81, 45.59], [-2.36, 5.81, 45.51], [1.06, 10.99, 45.5], [1.54, 4.49, 45.33], [-2.34, 9.44, 45.26], [2.47, 9.44, 45.26], [-1.42, 7.59, 45.19], [2.49, 6.27, 45.0], [3.88, 7.89, 45.01], [-1.09, 4.27, 44.93], [0.06, 7.97, 43.74], [1.11, 2.41, 43.64], [-3.22, 6.12, 43.63], [-1.08, 9.75, 43.59], [0.43, 11.14, 43.48], [0.39, 4.34, 43.48], [3.72, 5.73, 43.37], [1.58, 9.35, 43.33], [1.12, 6.28, 43.32], [0.06, 0.71, 43.22], [-1.08, 4.41, 42.03], [-2.32, 9.21, 41.96], [-0.94, 7.59, 41.95], [3.39, 7.9, 41.78], [-2.34, 6.04, 41.71], [2.47, 6.04, 41.71], [1.54, 4.18, 41.64], [2.45, 9.67, 41.45], [1.06, 11.29, 41.46], [-3.6, 7.67, 41.38], [0.06, 4.57, 40.19], [3.82, 5.8, 40.09], [-1.46, 9.53, 40.08], [1.21, 6.35, 40.04], [-0.3, 7.74, 39.93], [-0.26, 0.94, 39.93], [1.21, 9.13, 39.82], [-1.46, 5.96, 39.78], [-0.99, 2.87, 39.77], [0.06, 10.91, 39.67], [-3.6, 7.81, 38.48], [2.44, 5.81, 38.41], [1.06, 4.19, 38.4], [1.54, 11.29, 38.22], [2.47, 9.44, 38.15], [-2.34, 9.44, 38.15], [3.39, 7.59, 38.09], [-2.32, 6.27, 37.9], [-0.93, 7.89, 37.91], [-1.09, 11.07, 37.82], [0.04, 1.15, 36.67], [1.12, 9.19, 36.51], [1.55, 6.16, 36.55], [-1.09, 2.95, 36.47], [0.37, 4.36, 36.48], [0.42, 11.13, 36.44], [-1.1, 5.77, 36.24], [1.56, 2.54, 36.25], [-3.71, 6.28, 36.22], [0.04, 7.53, 36.13], [-1.11, 11.1, 34.95], [2.49, 9.19, 34.84], [3.87, 7.58, 34.85], [-1.38, 7.95, 34.54], [2.48, 6.05, 34.68], [-2.37, 6.08, 34.58], [1.59, 11.0, 34.6], [-2.48, 9.64, 34.44], [1.03, 4.52, 34.5], [1.22, 7.63, 34.21], [0.02, 11.37, 33.3], [-1.01, 5.83, 32.94], [-1.46, 2.67, 32.96], [-3.67, 6.25, 32.98], [-0.27, 0.91, 32.77], [-0.2, 7.75, 32.82], [1.18, 2.44, 32.82], [3.3, 5.89, 32.81], [-0.3, 9.73, 32.24], [-0.09, 4.03, 32.95]], "relaxed_positions_A": [[2.4, 5.44, 7.88], [-0.0, 3.31, 9.19], [-0.0, 13.53, 9.28], [2.4, 3.6, 9.23], [-2.41, 8.42, 10.72], [2.4, 5.02, 11.06], [-0.0, 0.03, 12.62], [-0.0, 3.36, 12.64], [-2.41, 6.8, 12.65], [2.4, 5.1, 14.31], [-2.4, 8.5, 14.31], [0.0, 3.4, 16.01], [0.0, 0.0, 16.01], [-2.4, 10.2, 16.01], [-2.4, 8.5, 17.71], [2.4, 5.1, 17.71], [0.0, 0.0, 19.41], [0.0, 3.4, 19.41], [-2.4, 6.8, 19.41], [2.4, 5.1, 21.11], [-2.4, 8.5, 21.11], [0.0, 3.4, 22.81], [0.0, 0.0, 22.81], [2.4, 3.4, 22.81], [-2.4, 8.5, 24.51], [2.4, 5.1, 24.51], [0.0, 0.08, 26.2], [-0.01, 3.4, 26.19], [-2.4, 6.8, 26.2], [2.51, 4.99, 27.74], [-2.35, 8.44, 28.07], [-0.0, 3.3, 29.47], [-0.01, 0.01, 29.52], [2.44, 3.5, 29.41], [2.52, 5.26, 30.85], [-2.41, 5.44, 7.88], [-0.0, 10.11, 9.19], [-0.0, 6.73, 9.28], [-2.41, 3.6, 9.23], [2.4, 8.42, 10.72], [-2.41, 5.02, 11.06], [-0.0, 6.83, 12.62], [-0.0, 10.16, 12.64], [2.4, 6.8, 12.65], [-2.4, 5.1, 14.31], [2.4, 8.5, 14.31], [0.0, 10.2, 16.01], [0.0, 6.8, 16.01], [2.4, 10.2, 16.01], [2.4, 8.5, 17.71], [-2.4, 5.1, 17.71], [0.0, 6.8, 19.41], [0.0, 10.2, 19.41], [2.4, 6.8, 19.41], [-2.4, 5.1, 21.11], [2.4, 8.5, 21.11], [0.0, 10.2, 22.81], [0.0, 6.8, 22.81], [2.4, 10.2, 22.81], [2.4, 8.5, 24.51], [-2.4, 5.1, 24.51], [0.0, 6.78, 26.21], [0.02, 10.13, 26.2], [2.4, 6.8, 26.18], [-2.51, 5.03, 27.84], [2.37, 8.46, 28.08], [0.03, 9.95, 29.91], [0.05, 6.69, 29.7], [-2.42, 3.57, 29.54], [-2.45, 5.54, 31.08], [-3.57, 7.87, 52.58], [2.45, 5.75, 52.35], [1.08, 4.28, 52.5], [-2.99, 4.51, 52.4], [2.4, 9.47, 52.14], [-2.38, 9.43, 52.17], [3.21, 7.63, 52.39], [-2.38, 6.36, 51.98], [-0.99, 7.92, 52.01], [-1.09, 11.13, 52.01], [-0.01, 1.16, 50.96], [1.08, 9.25, 50.69], [1.56, 6.16, 50.63], [-1.12, 2.94, 50.66], [0.38, 4.36, 50.55], [0.37, 11.19, 50.61], [-1.1, 5.75, 50.38], [1.53, 2.58, 50.37], [-3.73, 6.3, 50.41], [-0.02, 7.54, 50.28], [-1.1, 11.24, 49.12], [2.47, 9.23, 48.99], [3.85, 7.61, 49.04], [-1.45, 7.93, 48.83], [2.45, 6.07, 48.74], [-2.37, 6.06, 48.75], [1.52, 11.01, 48.71], [-2.39, 9.7, 48.51], [1.04, 4.51, 48.52], [1.19, 7.72, 48.43], [0.05, 11.4, 47.27], [-1.01, 5.83, 47.17], [-1.48, 2.75, 47.15], [-3.61, 6.38, 47.12], [-0.32, 0.97, 47.01], [-0.28, 7.76, 47.01], [1.19, 2.35, 46.9], [3.33, 5.99, 46.86], [-1.01, 9.7, 46.85], [0.05, 4.14, 46.75], [1.19, 7.83, 45.56], [-2.38, 5.84, 45.49], [1.04, 11.02, 45.48], [1.52, 4.52, 45.3], [-2.36, 9.47, 45.23], [2.45, 9.47, 45.23], [-1.44, 7.61, 45.16], [2.47, 6.29, 44.97], [3.86, 7.91, 44.99], [-1.11, 4.3, 44.9], [0.04, 8.0, 43.72], [1.1, 2.43, 43.62], [-3.24, 6.15, 43.6], [-1.1, 9.78, 43.56], [0.41, 11.17, 43.46], [0.37, 4.37, 43.46], [3.7, 5.75, 43.35], [1.57, 9.38, 43.31], [1.1, 6.3, 43.3], [0.04, 0.73, 43.2], [-1.1, 4.44, 42.01], [-2.34, 9.24, 41.94], [-0.96, 7.62, 41.93], [3.38, 7.92, 41.75], [-2.36, 6.07, 41.68], [2.45, 6.06, 41.68], [1.52, 4.21, 41.61], [2.43, 9.7, 41.42], [1.05, 11.32, 41.44], [-3.62, 7.7, 41.35], [0.05, 4.6, 40.17], [3.8, 5.83, 40.07], [-1.48, 9.55, 40.05], [1.19, 6.38, 40.01], [-0.32, 7.77, 39.91], [-0.28, 0.96, 39.91], [1.19, 9.15, 39.8], [-1.48, 5.99, 39.76], [-1.01, 2.9, 39.75], [0.05, 10.94, 39.64], [-3.61, 7.83, 38.46], [2.43, 5.84, 38.39], [1.04, 4.22, 38.38], [1.52, 11.32, 38.2], [2.45, 9.47, 38.13], [-2.36, 9.47, 38.13], [3.37, 7.61, 38.06], [-2.34, 6.29, 37.87], [-0.95, 7.91, 37.89], [-1.11, 11.1, 37.8], [0.02, 1.19, 36.62], [1.1, 9.21, 36.51], [1.54, 6.18, 36.54], [-1.11, 2.99, 36.47], [0.37, 4.39, 36.41], [0.4, 11.15, 36.38], [-1.11, 5.79, 36.25], [1.56, 2.57, 36.23], [-3.72, 6.3, 36.22], [0.04, 7.55, 36.08], [-1.11, 11.14, 34.93], [2.49, 9.22, 34.8], [3.85, 7.61, 34.85], [-1.39, 7.98, 34.55], [2.48, 6.09, 34.63], [-2.38, 6.1, 34.54], [1.57, 11.02, 34.58], [-2.48, 9.67, 34.38], [1.02, 4.55, 34.45], [1.2, 7.67, 34.2], [0.01, 11.41, 33.25], [-1.04, 5.84, 32.97], [-1.46, 2.71, 32.95], [-3.68, 6.31, 32.99], [-0.28, 0.94, 32.66], [-0.22, 7.77, 32.77], [1.18, 2.45, 32.79], [3.28, 5.93, 32.79], [-0.37, 9.74, 32.26], [-0.08, 4.08, 32.85]], "largest_force_eV_per_A": 0.075}, "notes_on_the_results": {"warnings": ["Ca₃SnO's bare levels, and so the dipole, are those of its partly filled plane, and may be far from a real surface's. So may the line-up, where the crystals hardly bond.", "r²SCAN all but closes Ca₃SnO's gap, so its edges are less sure.", "In the slab of Sc₂O₃, the elements' potentials have shifted from the bulk's by amounts that differ by 0.26 eV, and their mean places its edges."]}, "run_times": ["structure search with the learned potential PET-MAD and D3 (190 atoms): 460 s on 16 vCPUs (AMD EPYC).", "r²SCAN+rVV10 potentials and edges of a bulk crystal in our DFT code, 2 runs (5 to 40 atoms): 4 to 10 s each on 16 vCPUs (AMD EPYC, Intel Xeon).", "HSE06 band edges of a bulk crystal in our DFT code (5 atoms): 8 s on 16 vCPUs (AMD EPYC).", "HSE06 band edges of a bulk crystal in our DFT code (40 atoms): 41 s on 60 vCPUs (AMD EPYC).", "r²SCAN+rVV10 relaxation of a slab in our DFT code, 5 runs (70 to 190 atoms): 72 to 853 s each on 16 vCPUs (Intel Xeon).", "r²SCAN+rVV10 single point of a slab in our DFT code, 2 runs (190 atoms): 221 to 280 s each on 60 vCPUs (Intel Xeon).", "r²SCAN+rVV10 single point of a slab in our DFT code, 3 runs (70 to 120 atoms): 131 to 270 s each on 16 vCPUs (Intel Xeon)."]}